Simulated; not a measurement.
{"property": "local vibrational modes of a defect", "host": "4H-SiC", "formula": "SiC", "defect": "B on a site of C paired with O on a site of C", "symbol": "B_C–O_C", "charge": "-1", "space_group_of_the_host": "P6_3mc", "series": ["Local modes of O on a site of C paired with another defect, in 4H-SiC", "Local modes of B_C–O_C in 4H-SiC, by charge", "Local modes of B_C–O_C(-1) across hosts"], "method": "Every value is calculated by DFT, and not measured, in the plane-wave PAW program VASP 6.6.1, and is in the meta-GGA r²SCAN unless it's under another method's name. The cell has 96 sites, on the lattice of r²SCAN in our DFT code, with one mean-value k-point, a cutoff of 500 eV and the PAW files B_GW, C_GW_new, O_GW_new and Si. Its charge has a uniform background, and its forces no correction for that. Each run began with a rough one in PBEsol, from neutral atoms, whose mismatch in charge can set off a BRMIX warning there. The form and spin that it starts from were the lowest at this charge in HSE06, in a search of many sites, shapes and spins in our DFT code, on an earlier build, in which this charge is stable for some Fermi levels. That leaves out states whose carrier spreads into the host's bands. Such a search misses a lower form in about 4% of cases. r²SCAN relaxed that start, and moved each light atom (O#1 and B#2) by ±0.02 Å along three axes. The other force constants began as the perfect supercell's in r²SCAN, with guessed springs for new bonds. Those that a local mode needs were then calculated, by further moves along it, until at least 95% of it lay along calculated moves. That analysis is by our own code. To compare methods, the screened hybrid HSE06 and the GGAs PBEsol and RPBE were each set to relax the defect in that cell, and to move one light atom there along its stiffest axis. All keep that one lattice. Each method's own would change its values. There is no dispersion term, spin–orbit coupling, temperature or zero-point expansion of the lattice.", "lab_check": "For modes of heavier atoms, r²SCAN passed a check against 45 measured lines in semiconductors, with none in an oxide. It found no mode for one. Its harmonic values of the rest were 2.0% off on average and 9% at worst, and its changes between defects in one host were 8% off, with the right sign in 269 of the 270 that were over 3%. HSE06 was about 2% off, and PBEsol and RPBE 3 to 4% too low. Over both H and heavier atoms, 45 isotope shifts were 4.6% off. Most of the measured lines were read in abstracts, reviews and tables, and no mode in a gap of the host's bands was among them.", "known_error": "In 95 defects in oxides, nitrides and other crystals with wide gaps, a cell of about twice this size changed local modes by 0.5% on average and 2.6% at most, but for one that relaxed otherwise. A 2×2×2 k-mesh changed those of about 120 defects by 0.2% on average and 3% at most. Harder PAW files at 950 eV changed 115 defects' modes by 0.5% on average and 7% at most. Moving every atom changed three defects' by at most 0.2%. A mode near a band's edge can count as local in one cell and not in another, and one can be missed if it's weakly localised, above all in a gap, or if it lies mostly on a displaced neighbour. Under 1,000 cm⁻¹ HSE06's values, which come from its forces, are now and then rough. ", "definitions": "A local mode here lies outside the perfect crystal's phonon bands (over 1% above their top, or in a gap and 2.5% clear of them), and has at least 30% of its kinetic energy on the light atoms and their neighbours. The defect's other atoms may have modes of their own, which are given apart, and only where they were calculated and lie over 2% above the bands. The point group is that of the atoms within about 3 Å of the defect, to 0.05 Å. Modes that it makes degenerate are given as one, at their mean, since the cell's shape and its k-points can split them, and can lower the point group too. Wavenumbers are harmonic unless they're called anharmonic, and are for each element's commonest isotope. Whether a mode shows in infrared absorption or Raman scattering isn't calculated. A light atom's force constants and own wavenumbers are with every other atom held, along its three principal axes, and aren't lines of a spectrum. Its quartiles are those of the wavenumbers among which its kinetic energy along that axis is shared once all atoms move. Inside the host's bands these are rough, since they rest mostly on the perfect crystal's force constants, and are no sharp lines. A small v is a vacancy.", "structure_in_r²SCAN": {"shape": "One O lies 0.77 Å from a 4-fold site of C, with 2 Si at 1.66 Å. One B lies on a 4-fold site of C, with 4 Si at 1.93 to 1.99 Å. Those two atoms are 3.07 Å apart.", "point_group": "C1", "atoms_Å": {"O#1": "0.000 0.000 0.000", "B#2": "0.917 2.892 0.480", "Si#3": "1.178 -0.616 0.994", "Si#4": "-0.385 0.285 -1.590", "Si#5": "2.568 2.101 1.087", "Si#6": "1.016 2.991 -1.445", "Si#7": "0.986 4.756 1.087", "Si#8": "-0.733 2.036 1.194"}, "largest_force_left_eV/Å": 0.003}, "electrons_in_r²SCAN": {"net_spin_μB": 0, "least_gap_within_one_spin_at_the_k_point_eV": 2.08, "energies_of_other_net_spins_above_it_unrelaxed_eV": {"2 μB": 2.05}}, "top_of_the_host's_phonon_bands_in_r²SCAN": "956 cm⁻¹, from the force constants of a perfect cell of 160 sites. Those lack the long-range field of the longest longitudinal optical waves, which may lie higher, or in a gap. Without that field a gap among the optical bands can also close, and a mode in it then isn't listed.", "local_modes": "In r²SCAN none was found about O#1 and B#2, whose motion is shared among the host's own modes, or only weakly localised.", "light_atoms_in_r²SCAN": [{"atom": "O#1", "neighbours_Å": {"Si#3": 1.66, "Si#4": 1.661}, "angle_between_them_°": 143, "principal_axes": [{"axis": "-0.49 0.28 -0.82", "force_constant_eV/Å²": 41.3, "own_wavenumber_cm⁻¹": 838, "quartiles_cm⁻¹": [800, 960, 960]}, {"axis": "-0.60 0.57 0.56", "force_constant_eV/Å²": 9.7, "own_wavenumber_cm⁻¹": 406, "quartiles_cm⁻¹": [320, 350, 440]}, {"axis": "0.63 0.77 -0.11", "force_constant_eV/Å²": 6.21, "own_wavenumber_cm⁻¹": 325, "quartiles_cm⁻¹": [240, 270, 350]}]}, {"atom": "B#2", "neighbours_Å": {"Si#5": 1.929, "Si#6": 1.93, "Si#7": 1.961, "Si#8": 1.992}, "principal_axes": [{"axis": "-0.47 0.27 -0.84", "force_constant_eV/Å²": 25.3, "own_wavenumber_cm⁻¹": 790, "quartiles_cm⁻¹": [790, 850, 880]}, {"axis": "0.77 -0.34 -0.54", "force_constant_eV/Å²": 24.1, "own_wavenumber_cm⁻¹": 771, "quartiles_cm⁻¹": [770, 800, 860]}, {"axis": "-0.43 -0.90 -0.05", "force_constant_eV/Å²": 20.2, "own_wavenumber_cm⁻¹": 707, "quartiles_cm⁻¹": [740, 740, 760]}]}], "own_wavenumber_of_O#1_along_its_stiffest_axis": {"by_method_cm⁻¹": {"r²SCAN": 838, "HSE06": 843, "PBEsol": 792, "RPBE": 783}, "methods'_range_as_%_of_their_mean": 7.4}, "bonds_by_method_Å": {"mean from O#1 to Si#3 and Si#4": {"r²SCAN": 1.66, "HSE06": 1.659, "PBEsol": 1.679, "RPBE": 1.683}, "mean from B#2 to Si#5, Si#6, Si#7 and Si#8": {"r²SCAN": 1.953, "HSE06": 1.956, "PBEsol": 1.952, "RPBE": 1.952}}, "host_crystal": {"primitive_cell_Å": ["3.0779 0.0000 0.0000", "-1.5390 2.6655 0.0000", "0.0000 0.0000 10.0772"], "supercell_matrices": {"96 sites": [[4, 2, 0], [-2, 2, 0], [1, 2, 1]]}}, "run_times": ["r²SCAN relaxation, force constants and local modes, in VASP, in the small cell (96 atoms): 2,140 s on 16 vCPUs (Intel Xeon).", "HSE06 relaxation and displacements, in VASP, in the small cell (96 atoms): 929 s on 32 vCPUs (AMD EPYC).", "PBEsol relaxation and displacements, in VASP, in the small cell (96 atoms): 220 s on 16 vCPUs (AMD EPYC).", "RPBE relaxation and displacements, in VASP, in the small cell (96 atoms): 209 s on 16 vCPUs (AMD EPYC).", "r²SCAN single point at another spin, in VASP, in the small cell (96 atoms): 138 s on 16 vCPUs (AMD EPYC)."]}